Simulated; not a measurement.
{"property": "how strain changes a hop's barrier", "host": "wurtzite BeO", "formula": "BeO", "defect": "an interstitial La", "symbol": "La_i", "method": "Plane-wave PAW DFT, in a supercell of 224 sites with one k-point away from Γ, Gaussian smearing of 0.01 eV and no symmetry, at 0 K and without vibrations, dispersion or spin–orbit coupling. The starts are the lowest form and the highest saddle of the lowest path for long-range travel that a search with elastic bands had found in r²SCAN, without strain and with an older build. r²SCAN relaxed the atoms to 0.005 eV/Å without strain, and to 0.01 at each strain of the series. The saddle, to twice those forces, came from a minimum-mode search that tested its curvature and order once but not its ends, and was mostly followed by relaxations across that mode and our own Newton steps along it. HSE06 and PBEsol each moved the atoms again, without strain. Each method has its own lattice and elastic constants, and its cutoff's middle is 570 eV in r²SCAN, 510 eV in HSE06 and 510 eV in PBEsol. Each relaxed cell was searched for lower electronic states. A strained one starts from the unstrained structure and magnetic order, so another form may come lower under strain. Dipoles come from the stress less the perfect supercell's, averaged over the defect's own symmetry. Charged formation energies have Kumagai and Oba's correction, with r²SCAN's static permittivity and its slope in the strain. Their dipoles take the band edge's own slope, in place of the program's estimated offset. A barrier is a plain difference of energies.", "no_result": "In this supercell r²SCAN's search didn't end on that hop's saddle, above its lowest form.", "run_times": ["r²SCAN relaxation and search for lower states of the perfect supercell, in the DFT code (224 atoms): 176 s on 8 vCPUs (AMD EPYC).", "r²SCAN relaxation and search for lower states, in the DFT code (225 atoms): 162 s on 8 vCPUs (AMD EPYC 9755).", "r²SCAN relaxations and searches for lower states under strain of the perfect supercell, in the DFT code, 5 runs (224 atoms): 192 to 613 s each on 8 vCPUs (AMD EPYC).", "r²SCAN relaxations and searches for lower states under strain, in the DFT code (225 atoms): 1,252 s on 8 vCPUs (AMD EPYC 9755).", "r²SCAN saddle search and search for lower states, in the DFT code (225 atoms): 721 s on 8 vCPUs (AMD EPYC 9755).", "r²SCAN saddle searches and searches for lower states under strain, in the DFT code (225 atoms): 1,489 s on 8 vCPUs (AMD EPYC 9755).", "HSE06 relaxation and search for lower states of the perfect supercell, in the DFT code (224 atoms): 24 s on one H200.", "HSE06 relaxation and search for lower states, in the DFT code (225 atoms): 30 s on one H100.", "HSE06 saddle search and search for lower states, in the DFT code (225 atoms): 29 s on one H100.", "PBEsol relaxation and search for lower states of the perfect supercell, in the DFT code (224 atoms): 72 s on 8 vCPUs (AMD EPYC).", "PBEsol relaxation and search for lower states, in the DFT code (225 atoms): 102 s on 8 vCPUs (AMD EPYC 9755).", "PBEsol saddle search and search for lower states, in the DFT code (225 atoms): 109 s on 8 vCPUs (AMD EPYC 9755)."]}